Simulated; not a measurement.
{"material": "F-43m InSb(110) on C2/c BiO₂(11-1)", "family": "junctions of semiconductors and insulators", "design": {"substrate": "BiO2", "film": "InSb", "fit": 1}, "method": "One abrupt interface between two stoichiometric slabs in vacuum, at 0 K, with the film strained to the substrate. Indices are on the axes of each space group's standard setting. Each crystal was relaxed beforehand in r²SCAN+rVV10 in VASP. The learned potential PET-MAD ranked its faces and endings, and with D3 chose the arrangement, and but for magnetic metals and some other magnets set the film's thinning and inner displacements and each slab's far face, which DFT holds as they are. r²SCAN+rVV10 in our DFT code (PAW, 480 eV, dipole correction) relaxed up to 6 Å on each side of the interface, and the same atoms of each slab alone, for up to three pairs of endings. The values are those of the pair with the highest work of separation less the cost of its two cuts, which is the potential's less what the bare slabs gain in DFT. Band edges are those of the unstrained bulk crystals in HSE06, plus any spin–orbit shift from r²SCAN in VASP, lined up by the atoms' potentials in each slab's middle, and followed to the interface along any field there.", "check_against_measurements": {"summary": "The valence offsets were compared with published measurements on 103 pairs, whatever face was measured, and the conduction offsets on 40, many of them derived from measured gaps. They were 0.91 and 0.93 eV off (root mean square). Half of the valence offsets were within 0.38 eV, but 19 missed by over 1 eV, and the worst by 3.9 eV. Sorted afterwards, those with a face that is said to be made neutral by a partly filled plane, or with a warning of a field, did no better than predicting no change, and those with a gap of over 6 eV were about 1.2 eV off. The work and the dipole are unchecked. About a fifth of the library was added after this comparison: most of its magnets, ordered alloys and semimetals, every crystal of over 24 atoms, and those with Pr, Nd or a noble gas.", "properties": {"valence offset": {"bar": "missed, with a mean error in a change of 0.92 eV, against a bar of 0.35 and 1.76 for predicting no change", "least_change_taken_as_resolved": "0.95 eV"}, "conduction offset": {"bar": "missed, with a mean error in a change of 0.70 eV, against a bar of 0.35 and 1.42 for predicting no change", "least_change_taken_as_resolved": "0.95 eV"}}}, "known_limit": "Our DFT code often warns that a k-mesh, which is shifted off Γ, lacks the crystal's symmetry. For 107 bulk crystals with that warning, the HSE06 gaps were within 0.1 eV of VASP's. Its effect on the slabs is untested.", "warnings": ["Nothing tests how far the two crystals would react in time, or whether this interface could be grown. Other faces, endings or oxygen contents can give very different values."], "caution": "Some of these results are doubtful; see the notes after them.", "substrate": {"formula": "BiO2", "space_group": "C2/c", "lattice_lengths_A": [12.357, 5.165, 5.562], "face": "(11-1)", "cells_in_the_ending": 1, "outer_planes_before_relaxing": "BiO, O at 0.9 Å, O₂ at 1.8 Å, Bi₂O at 2.1 Å (the cut goes through a plane of Bi₂O₂, and leaves it partly filled, with BiO)", "on_the_relaxed_bare_face": "each element's outermost atom lies at a depth of 0.0 Å for O and 0.2 Å for Bi", "hse06_gap_eV": 2.31, "r2scan_rvv10_gap_without_spin_orbit_coupling_eV": 1.63, "spin_orbit_coupling_included": true, "bare_ionisation_energy_eV": 7.16, "bare_electron_affinity_eV": 4.86}, "film": {"formula": "InSb", "space_group": "F-43m", "lattice_lengths_A": [6.528, 6.528, 6.528], "face": "(110)", "cells_in_the_ending": 1, "outer_planes_before_relaxing": "InSb, InSb at 2.3 Å", "on_the_relaxed_bare_face": "each element's outermost atom lies at a depth of 0.0 Å for Sb and 0.9 Å for In", "note": "The lattice lengths are the unstrained crystal's, and the bare levels the strained film's.", "hse06_gap_eV": 0.09, "r2scan_rvv10_gap_without_spin_orbit_coupling_eV": 0.09, "spin_orbit_coupling_included": true, "bare_ionisation_energy_eV": 4.58, "bare_electron_affinity_eV": 4.49}, "fit": "3 cells of InSb(110) on 2 of BiO₂(11-1), with [001] along [1-10], in 89.3 Å² and 180 atoms; the film is strained by +3.2% and −4.2% in the plane and −0.2% along its normal", "values": {"valence_offset_eV": 1.8, "conduction_offset_eV": -0.42, "work_of_separation_J_per_m2": 1.57, "shortest_distance_across_A": 1.87, "interface_dipole_eV": -0.79, "alignment": "straddling (type I), with the lower conduction edge in InSb and the higher valence edge in InSb"}, "standard_errors": {}, "definitions": {"valence_offset_eV": "The film's valence edge less the substrate's.", "conduction_offset_eV": "The film's conduction edge less the substrate's.", "work_of_separation_J_per_m2": "The energy to part the interface into two relaxed slabs, with the film still strained.", "shortest_distance_across_A": "The shortest distance between an atom of the substrate and one of the film.", "interface_dipole_eV": "How far joining raises the film's levels against the substrate's, from where a common vacuum level puts them."}, "search": ["the learned potential PET-MAD, with D3's dispersion, relaxed 32 placings, and has a work of separation of 1.63 J/m² for this one", "BiO₂ ends, before relaxing and in one cell of its face, in BiO, O at 0.9 Å, O₂ at 1.8 Å, Bi₂O at 2.1 Å (the cut goes through a plane of Bi₂O₂, and leaves it partly filled, with BiO)", "InSb ends, before relaxing and in one cell of its face, in InSb, InSb at 2.3 Å"], "other_endings": [], "bonding": "shortest distance across 1.87 Å (Sb–O, the film's atom first); contacts within 1.17 times their covalent radii and 0.7 Å of both atoms' shortest: Sb–O 3.4 per nm² at 1.87–2.03 Å, In–O 4.5 per nm² at 2.06–2.16 Å", "structure": {"cell_A": [[6.696, 0.0, 0.0], [0.547, 13.342, 0.0], [0.0, 0.0, 56.0]], "symbols": "O Bi O O O Bi Bi O O O O Bi Bi O O O O Bi Bi O O O O Bi Bi O O O O Bi Bi O O O O Bi Bi O O O O Bi Bi O O O O Bi Bi O O O O Bi Bi O O O Bi O O Bi O O O Bi Bi O O O O Bi Bi O O O O Bi Bi O O O O Bi Bi O O O O Bi Bi O O O O Bi Bi O O O O Bi Bi O O O O Bi Bi O O O O Bi Bi O O O Bi O In Sb In Sb In Sb In Sb In Sb In Sb In Sb In Sb In Sb In Sb In Sb In Sb In Sb In Sb In Sb In Sb In Sb In Sb In Sb In Sb In Sb In Sb In Sb In Sb In Sb In Sb In Sb In Sb In Sb In Sb", "substrate_atoms": 120, "positions_from_the_learned_potential_A": [[3.96, 3.48, 7.14], [6.08, 3.84, 7.33], [6.04, 5.94, 7.54], [3.41, 5.75, 9.0], [1.19, 3.73, 8.89], [1.6, 0.11, 9.21], [3.25, 3.61, 9.06], [5.39, 3.58, 9.32], [3.15, 1.49, 9.41], [0.21, 1.31, 10.17], [5.93, 5.84, 10.88], [0.17, 3.35, 10.93], [5.12, 0.08, 11.0], [2.9, 4.09, 11.11], [5.04, 2.14, 11.73], [1.92, 1.86, 12.51], [3.35, 6.52, 12.76], [3.62, 3.13, 12.88], [5.43, 6.46, 12.88], [0.81, 6.41, 12.99], [5.32, 4.38, 13.23], [2.2, 4.15, 14.01], [4.25, 2.13, 14.63], [2.15, 6.22, 14.71], [0.39, 2.96, 14.81], [1.36, 0.38, 14.89], [0.34, 5.03, 15.51], [3.91, 4.79, 16.29], [1.72, 2.77, 16.53], [5.61, 6.05, 16.64], [3.8, 2.71, 16.64], [5.88, 2.66, 16.76], [3.69, 0.63, 17.0], [0.57, 0.4, 17.77], [6.24, 5.05, 18.4], [0.52, 2.46, 18.48], [2.38, 5.88, 18.58], [3.35, 3.29, 18.66], [5.4, 1.27, 19.28], [2.28, 1.04, 20.06], [3.72, 5.69, 20.3], [3.98, 2.3, 20.39], [5.8, 5.63, 20.39], [1.18, 5.53, 20.55], [5.67, 3.56, 20.87], [2.57, 3.31, 21.59], [4.69, 1.29, 22.15], [2.56, 5.38, 22.23], [0.74, 2.28, 22.35], [5.35, 6.26, 22.39], [0.77, 4.28, 23.27], [4.23, 3.97, 23.77], [2.21, 1.72, 24.03], [5.86, 5.32, 24.16], [4.35, 1.93, 24.16], [6.39, 2.08, 24.49], [1.01, 7.17, 25.08], [3.55, 7.46, 26.52], [1.44, 2.34, 25.89], [3.73, 2.33, 26.2], [0.88, 10.15, 7.14], [3.01, 10.52, 7.33], [2.96, 12.61, 7.54], [7.03, 12.42, 9.0], [4.81, 10.4, 8.89], [5.22, 6.78, 9.21], [6.87, 10.28, 9.06], [2.32, 10.25, 9.32], [6.77, 8.16, 9.41], [3.84, 7.98, 10.17], [2.85, 12.51, 10.88], [3.79, 10.02, 10.93], [2.05, 6.76, 11.0], [6.52, 10.76, 11.11], [1.97, 8.81, 11.73], [5.54, 8.53, 12.51], [6.98, 13.19, 12.76], [0.55, 9.8, 12.88], [2.36, 13.14, 12.88], [4.43, 13.08, 12.99], [2.25, 11.05, 13.23], [5.82, 10.82, 14.01], [1.17, 8.8, 14.63], [5.77, 12.89, 14.71], [4.01, 9.63, 14.81], [4.98, 7.05, 14.89], [3.96, 11.7, 15.51], [0.84, 11.46, 16.29], [5.35, 9.44, 16.53], [2.54, 12.72, 16.64], [0.73, 9.38, 16.64], [2.8, 9.33, 16.76], [0.62, 7.3, 17.0], [4.19, 7.07, 17.77], [3.17, 11.72, 18.4], [4.14, 9.13, 18.48], [6.0, 12.55, 18.58], [6.97, 9.96, 18.66], [2.33, 7.94, 19.28], [5.9, 7.71, 20.06], [0.64, 12.36, 20.3], [0.88, 8.94, 20.36], [2.7, 12.31, 20.39], [4.78, 12.08, 20.61], [2.53, 10.21, 20.95], [6.44, 9.89, 21.94], [1.47, 7.82, 22.12], [6.07, 12.18, 22.36], [4.2, 9.0, 22.26], [2.21, 12.89, 22.41], [4.35, 10.92, 23.25], [0.85, 10.73, 24.61], [5.49, 8.41, 24.19], [2.9, 12.26, 24.26], [0.85, 8.91, 23.77], [2.97, 8.8, 24.08], [4.88, 13.23, 24.46], [1.25, 0.31, 26.47], [4.36, 9.38, 25.65], [5.86, 8.74, 27.31], [2.19, 4.74, 48.02], [3.53, 2.47, 48.86], [4.91, 2.53, 46.37], [6.72, 4.71, 46.27], [1.71, 4.76, 44.0], [3.33, 2.49, 44.0], [4.97, 2.53, 41.7], [6.77, 4.71, 41.7], [1.71, 4.76, 39.39], [3.33, 2.49, 39.39], [4.97, 2.53, 37.09], [6.77, 4.71, 37.09], [1.71, 4.76, 34.78], [3.33, 2.49, 34.78], [4.97, 2.53, 32.48], [6.77, 4.71, 32.48], [1.58, 4.78, 30.13], [3.27, 2.53, 30.18], [4.92, 2.31, 27.89], [6.69, 4.85, 27.77], [2.37, 9.19, 48.02], [3.71, 6.91, 48.86], [5.09, 6.98, 46.37], [6.9, 9.16, 46.27], [1.89, 9.2, 44.0], [3.51, 6.94, 44.0], [5.15, 6.98, 41.7], [6.95, 9.16, 41.7], [1.89, 9.2, 39.39], [3.51, 6.94, 39.39], [5.15, 6.98, 37.09], [6.95, 9.16, 37.09], [1.89, 9.2, 34.78], [3.51, 6.94, 34.78], [5.15, 6.98, 32.48], [6.95, 9.16, 32.48], [1.91, 9.52, 30.2], [3.27, 7.06, 30.35], [4.92, 7.01, 28.13], [1.55, 7.35, 26.92], [2.01, 0.3, 48.02], [3.89, 11.36, 48.86], [5.27, 11.43, 46.37], [6.54, 0.26, 46.27], [1.53, 0.31, 44.0], [3.7, 11.38, 44.0], [5.33, 11.43, 41.7], [6.59, 0.26, 41.7], [1.53, 0.31, 39.39], [3.7, 11.38, 39.39], [5.33, 11.43, 37.09], [6.59, 0.26, 37.09], [1.53, 0.31, 34.78], [3.7, 11.38, 34.78], [5.33, 11.43, 32.48], [6.59, 0.26, 32.48], [1.59, 0.25, 30.14], [4.0, 11.4, 30.0], [6.45, 10.38, 28.55], [7.14, 13.26, 27.88]], "relaxed_positions_A": [[3.96, 3.48, 7.14], [6.08, 3.84, 7.33], [6.04, 5.94, 7.54], [3.41, 5.75, 9.0], [1.19, 3.73, 8.89], [1.6, 0.11, 9.21], [3.25, 3.61, 9.06], [5.39, 3.58, 9.32], [3.15, 1.49, 9.41], [0.21, 1.31, 10.17], [5.93, 5.84, 10.88], [0.17, 3.35, 10.93], [5.12, 0.08, 11.0], [2.9, 4.09, 11.11], [5.04, 2.14, 11.73], [1.92, 1.86, 12.51], [3.35, 6.52, 12.76], [3.62, 3.13, 12.88], [5.43, 6.46, 12.88], [0.81, 6.41, 12.99], [5.32, 4.38, 13.23], [2.2, 4.15, 14.01], [4.25, 2.13, 14.63], [2.15, 6.22, 14.71], [0.39, 2.96, 14.81], [1.36, 0.38, 14.89], [0.34, 5.03, 15.51], [3.91, 4.79, 16.29], [1.72, 2.77, 16.53], [5.61, 6.05, 16.64], [3.8, 2.71, 16.64], [5.88, 2.66, 16.76], [3.69, 0.63, 17.0], [0.57, 0.4, 17.77], [6.24, 5.05, 18.4], [0.52, 2.46, 18.48], [2.38, 5.88, 18.58], [3.35, 3.29, 18.66], [5.4, 1.27, 19.28], [2.28, 1.04, 20.06], [3.72, 5.69, 20.3], [3.97, 2.29, 20.4], [5.79, 5.64, 20.4], [1.17, 5.56, 20.53], [5.68, 3.57, 20.78], [2.52, 3.32, 21.52], [4.71, 1.38, 22.14], [2.51, 5.37, 22.25], [0.73, 2.25, 22.37], [5.41, 6.24, 22.39], [0.74, 4.28, 23.19], [4.17, 3.93, 23.75], [2.16, 1.75, 24.05], [5.83, 5.3, 24.18], [4.31, 1.91, 24.16], [6.35, 2.17, 24.53], [1.16, 6.66, 24.95], [3.47, 7.14, 26.65], [1.39, 2.25, 25.93], [3.67, 2.29, 26.22], [0.88, 10.15, 7.14], [3.01, 10.52, 7.33], [2.96, 12.61, 7.54], [7.03, 12.42, 9.0], [4.81, 10.4, 8.89], [5.22, 6.78, 9.21], [6.87, 10.28, 9.06], [2.32, 10.25, 9.32], [6.77, 8.16, 9.41], [3.84, 7.98, 10.17], [2.85, 12.51, 10.88], [3.79, 10.02, 10.93], [2.05, 6.76, 11.0], [6.52, 10.76, 11.11], [1.97, 8.81, 11.73], [5.54, 8.53, 12.51], [6.98, 13.19, 12.76], [0.55, 9.8, 12.88], [2.36, 13.14, 12.88], [4.43, 13.08, 12.99], [2.25, 11.05, 13.23], [5.82, 10.82, 14.01], [1.17, 8.8, 14.63], [5.77, 12.89, 14.71], [4.01, 9.63, 14.81], [4.98, 7.05, 14.89], [3.96, 11.7, 15.51], [0.84, 11.46, 16.29], [5.35, 9.44, 16.53], [2.54, 12.72, 16.64], [0.73, 9.38, 16.64], [2.8, 9.33, 16.76], [0.62, 7.3, 17.0], [4.19, 7.07, 17.77], [3.17, 11.72, 18.4], [4.14, 9.13, 18.48], [6.0, 12.55, 18.58], [6.97, 9.96, 18.66], [2.33, 7.94, 19.28], [5.9, 7.71, 20.06], [0.64, 12.36, 20.3], [0.88, 8.94, 20.39], [2.7, 12.31, 20.41], [4.75, 12.13, 20.52], [2.56, 10.22, 20.9], [6.33, 9.85, 21.82], [1.65, 7.97, 22.11], [6.07, 12.13, 22.46], [3.97, 8.91, 22.41], [2.34, 12.94, 22.4], [4.38, 10.86, 23.27], [0.77, 11.15, 24.0], [5.08, 8.01, 24.39], [2.81, 12.08, 24.24], [0.6, 8.99, 23.78], [2.71, 9.18, 24.29], [4.91, 13.25, 24.44], [1.17, 0.22, 26.5], [4.19, 9.1, 25.83], [5.74, 8.54, 27.56], [2.07, 4.6, 48.12], [3.41, 2.32, 48.97], [4.79, 2.38, 46.47], [6.6, 4.56, 46.37], [1.6, 4.61, 44.11], [3.22, 2.34, 44.11], [4.85, 2.39, 41.8], [6.66, 4.56, 41.8], [1.6, 4.61, 39.5], [3.22, 2.34, 39.5], [4.85, 2.39, 37.19], [6.66, 4.56, 37.19], [1.6, 4.61, 34.89], [3.22, 2.34, 34.89], [4.85, 2.39, 32.59], [6.66, 4.56, 32.59], [1.5, 4.59, 30.25], [3.19, 2.34, 30.24], [4.83, 2.16, 27.92], [6.54, 4.61, 27.95], [2.26, 9.04, 48.12], [3.59, 6.77, 48.97], [4.98, 6.83, 46.47], [6.79, 9.01, 46.37], [1.78, 9.06, 44.11], [3.4, 6.79, 44.11], [5.04, 6.83, 41.8], [6.84, 9.01, 41.8], [1.78, 9.06, 39.5], [3.4, 6.79, 39.5], [5.04, 6.83, 37.19], [6.84, 9.01, 37.19], [1.78, 9.06, 34.89], [3.4, 6.79, 34.89], [5.04, 6.83, 32.59], [6.84, 9.01, 32.59], [1.85, 9.41, 30.34], [3.14, 6.91, 30.47], [4.83, 6.8, 28.29], [1.45, 6.98, 26.78], [1.89, 0.15, 48.12], [3.78, 11.22, 48.97], [5.16, 11.28, 46.47], [6.42, 0.11, 46.37], [1.42, 0.16, 44.11], [3.58, 11.24, 44.11], [5.22, 11.28, 41.8], [6.47, 0.12, 41.8], [1.42, 0.16, 39.5], [3.58, 11.24, 39.5], [5.22, 11.28, 37.19], [6.47, 0.12, 37.19], [1.42, 0.16, 34.89], [3.58, 11.24, 34.89], [5.22, 11.28, 32.59], [6.47, 0.12, 32.59], [1.38, 0.12, 30.16], [3.91, 11.32, 30.09], [6.34, 10.17, 28.72], [7.0, 13.09, 27.81]], "largest_force_eV_per_A": 0.054}, "notes_on_the_results": {"warnings": ["BiO₂'s bare levels, and so the dipole, are those of its partly filled plane, and may be far from a real surface's. So may the line-up, where the crystals hardly bond.", "r²SCAN inverts InSb's bands, at least with spin–orbit coupling, so its shifts are those of its p and s levels at Γ, which were told apart once beforehand. Its edges are less sure for that.", "The joined cell has rearranged, moving an atom of O in BiO₂ by 2.2 Å and an atom of Sb in InSb by 2.7 Å, and another search could end elsewhere.", "The crystals have begun to react or mix, and the values include that. These atoms have lost at least half of their shortest bonds to their own crystal, and are bonded to the other: 2 O of BiO₂ (from Bi to Sb) and 1 Sb of InSb (from In to O)."]}, "run_times": ["structure search with the learned potential PET-MAD and D3 (180 atoms): 449 s on 16 vCPUs (AMD EPYC).", "r²SCAN+rVV10 potentials and edges of a bulk crystal in our DFT code, 2 runs (2 to 12 atoms): 5 to 20 s each on 16 vCPUs (AMD EPYC).", "HSE06 band edges of a bulk crystal in our DFT code, 2 runs (2 to 12 atoms): 6 to 13 s each on 16 vCPUs (AMD EPYC).", "r²SCAN+rVV10 relaxation of a slab in our DFT code, 3 runs (60 to 180 atoms): 158 to 2,449 s each on 16 vCPUs (AMD EPYC, Intel Xeon).", "r²SCAN+rVV10 single point of a slab in our DFT code, 3 runs (60 to 180 atoms): 40 to 396 s each on 16 vCPUs (AMD EPYC)."]}